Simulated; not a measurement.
{"property": "ideal biaxial strength", "host": "Ru", "host_structure": "hcp", "load": "biaxial tension in (1 1 -2 0)", "series": ["Ideal strengths of hcp Ru", "The ideal strength of hcp crystals in biaxial tension in (1 1 -2 0)"], "definition": "The crystal is stretched equally along x and y, in (1 1 -2 0), as in a strained film. It is free along the normal, and its atoms relax. The stress is the mean of xx and yy. The x axis is along [0 0 0 1]. The ideal strength is the first peak of the true stress against the engineering strain, along a path that keeps the cell's periodicity and the symmetry that the load leaves. It is an upper bound for a crystal with no defects, and real ones usually fail far below it.", "method": "r²SCAN, PBEsol and RPBE each relaxed the crystal and followed its own path, in VASP 6.6.1 (a patched build), in a cell of 2 atoms with 13,122 k-points and Methfessel–Paxton smearing of 0.16 eV. All values are from plane waves to 600 eV and the PAW dataset Ru_sv_GW. Stresses were corrected for the basis's Pulay stress. An optimiser of ours relaxed whatever the load's symmetry leaves free, until what was left should change the stress by about 1% or 0.02 GPa, though a point, even the peak, can be some 6% high where the crystal is about to give way. The highest point was then nudged, within that symmetry, and relaxed again more tightly. A fall of under 2% or 0.12 GPa isn't counted as a peak. The peak is the highest calculated point, so its strain can be off by half a step, and its stress can be about 2% low. The runs had no spin, and at the highest stress a start from parallel moments found no lower state. r²SCAN's path was tested near its highest stress, and further back if it was unstable there. The test took the phonons by finite displacements (Phonopy), at the 16 wavevectors of a supercell of 32 atoms with 216 k-points, and long waves in every direction from the elastic constants under that stress. It misses instabilities at other wavevectors, and any that has healed by that strain. Wavevectors are in the conventional cell's reciprocal vectors. A long wave's stiffness isn't given where a phonon at Γ is imaginary. There is no spin–orbit coupling, zero-point motion or temperature.", "known_errors": "Values of this sort haven't been checked against measurements. In a sample of cases, a finer k-mesh with less smearing moved most peaks by under 1%, but several metals' by up to 7%. Where a curve pauses, the mesh can also decide whether that pause counts as the first peak, and so change the value severalfold. Single points in a second code, our DFT code, on the same structures gave most peak stresses within 2%, and all over 1 GPa within 6%. A metal's first slope is less certain than its peak. ", "peak_stress_GPa": {"r2SCAN": 47.6, "PBEsol": 49.6, "RPBE": 41.9}, "agreement": "The methods span 7.7 GPa, or 17% of their mean size.", "strain_at_the_peak_percent": {"r2SCAN": 14.0, "PBEsol": 14.0, "RPBE": 14.0}, "how_the_path_ends": {"r2SCAN, PBEsol and RPBE": "The stress passes through a smooth peak."}, "earlier_instability": "In r²SCAN the path becomes unstable at about 6.6% strain and 34.6 GPa, which is 73% of its highest stress, by a soft phonon at q = (0.25, 0.25, 0). Beyond that the crystal would leave this path. It may fail there, or turn into a less symmetric form that carries more, which wasn't followed.", "peak_stress_over_modulus_under_this_load_r2SCAN": 0.067, "unstrained_crystal": {"space_group": "P6_3/mmc (194)", "conventional_cell_to_which_the_indices_refer": {"r2SCAN": {"a_ang": 2.704, "c_ang": 4.26, "gamma": 120.0}, "PBEsol": {"a_ang": 2.692, "c_ang": 4.247, "gamma": 120.0}, "RPBE": {"a_ang": 2.735, "c_ang": 4.311, "gamma": 120.0}}, "modulus_under_this_load_from_the_elastic_constants_r2SCAN_GPa": 708, "the_same_from_a_parabola_through_the_path's_first_three_points_r2SCAN_GPa": 706, "structure_r2SCAN": {"cell_ang": [[0.0, 2.342, 1.352], [0.0, -2.342, 1.352], [4.26, 0.0, 0.0]], "atoms_ang": ["Ru 1.065 -0.781 1.352", "Ru 3.195 0.781 1.352"]}}, "path_r2SCAN": {"columns": ["strain_percent", "stress_GPa", "energy_meV_per_atom", "volume_change_percent", "strain_along_z_percent", "the_Ru–Ru_bond_that_stretches_most_ang"], "rows": ["0.0 | 0.0 | 0.0 | 0.0 | 0.0 | 2.641", "0.8 | 5.5 | 3.6 | 1.1 | -0.5 | 2.659", "2.0 | 13.2 | 22.5 | 2.8 | -1.1 | 2.688", "4.0 | 24.1 | 86.5 | 5.9 | -2.1 | 2.736", "6.0 | 32.8 | 184.9 | 9.0 | -3.0 | 2.786", "8.0 | 39.4 | 310.9 | 12.2 | -3.8 | 2.837", "10.0 | 44.0 | 457.9 | 15.4 | -4.6 | 2.888", "12.0 | 46.7 | 619.2 | 18.5 | -5.5 | 2.938", "14.0 | 47.6 | 788.2 | 21.4 | -6.6 | 2.982", "15.0 | 47.2 | 873.3 | 22.7 | -7.2 | 3.006", "16.0 | 41.8 | 952.6 | 21.9 | -9.4 | 2.913"]}, "tests_of_stability_r2SCAN": {"columns": ["strain_percent", "lowest_phonon", "stiffness_of_the_softest_long_wave_GPa"], "rows": ["4.0 | 2.44 THz at q = (0.5, -0.5, 0) | 141.5", "6.0 | 1.43 THz at q = (0.25, 0.25, 0) | 117.2", "8.0 | 2.29i THz at q = (0.25, 0.25, 0) | 80.1", "12.0 | 4.06i THz at q = (0.25, 0.25, 0) | –"]}, "path_PBEsol_strain_percent_and_stress_GPa": "0.0 0.02; 0.8 5.68; 2.0 13.6; 4.0 24.8; 6.0 33.8; 8.0 40.7; 10.0 45.5; 12.0 48.5; 14.0 49.6; 15.0 49.4; 16.0 46.0", "path_RPBE_strain_percent_and_stress_GPa": "0.0 0.01; 0.8 4.89; 2.0 11.7; 4.0 21.3; 6.0 28.9; 8.0 34.6; 10.0 38.6; 12.0 41.1; 14.0 41.9; 15.0 41.8; 16.0 39.0", "at_the_highest_stress_r2SCAN": {"space_group": "Cmcm (63)", "stresses_xx_yy_zz_yz_xz_xy_GPa_tension_positive": [49.3, 45.9, -0.06, 0.0, 0.0, 0.0], "bonds_in_the_cell_with_their_lengths_unstrained_and_here_ang": ["2 Ru–Ru: 2.64 to 2.98", "4 Ru–Ru: 2.64 to 2.89", "4 Ru–Ru: 2.70 to 2.95", "2 Ru–Ru: 2.70 to 2.53"], "structure": {"cell_ang": [[0.0, 2.67, 1.263], [0.0, -2.67, 1.263], [4.857, 0.0, 0.0]], "atoms_ang": ["Ru 1.214 -0.866 1.263", "Ru 3.643 0.866 1.263"]}}, "run_times": ["r²SCAN relaxation of the crystal, in VASP (2 atoms): 491 s on 16 vCPUs (AMD EPYC).", "r²SCAN relaxations along the path, in VASP, 4 runs (2 atoms): 1,173 to 1,300 s each on 16 vCPUs (AMD EPYC, Intel Xeon).", "r²SCAN single point at the peak, and a trial of moments, in VASP (2 atoms): 693 s on 16 vCPUs (AMD EPYC).", "r²SCAN phonons and stiffness of the unstrained crystal, in VASP (36 atoms): 9,406 s on 32 vCPUs (AMD EPYC).", "r²SCAN phonons and stiffness of the strained crystal, in VASP, 4 runs (32 atoms): 7,994 to 11,651 s each on 32 vCPUs (AMD EPYC, Intel Xeon).", "PBEsol relaxation of the crystal, in VASP (2 atoms): 73 s on 16 vCPUs (AMD EPYC).", "PBEsol relaxations along the path, in VASP, 2 runs (2 atoms): 514 to 1,437 s each on 16 vCPUs (AMD EPYC, Intel Xeon).", "RPBE relaxation of the crystal, in VASP (2 atoms): 80 s on 16 vCPUs (AMD EPYC).", "RPBE relaxations along the path, in VASP, 2 runs (2 atoms): 797 to 1,282 s each on 16 vCPUs (AMD EPYC, Intel Xeon)."]}